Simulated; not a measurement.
{"material": "Hf2PbC", "structure_type": "space group P6_3/mmc", "space_group": "P6_3/mmc (194)", "method": "Plane-wave PAW DFT, on a perfect, fully ordered crystal. r²SCAN, PBEsol and RPBE each relaxed it at 0 K within its space group, and searched its primitive cell for a lower electronic or magnetic state. Each keeps its own lattice. The main method is r²SCAN, whose lattice and moments any further method takes, with no such search. Spin–orbit coupling is left out unless it's named. The values are thermal means at 295 K over the interpolated bands' Fermi surface, of both spins. ρλ is the resistivity times the mean free path if every state has the same path, and at equal specularity and reflection a lower one usually means that walls and grain boundaries cost less. Its mean is that of the mean conductivity. The ballistic conductance is per area of the named plane. Sheets are counted in the double-zone scheme where the space group sticks bands together. These values have no lab check of their own.", "conventional_cell_by_method": {"r²SCAN": {"a_A": 3.3694, "c_A": 14.5984}, "PBEsol": {"a_A": 3.3389, "c_A": 14.5515}, "RPBE": {"a_A": 3.4029, "c_A": 14.8657}}, "primitive_cell_in_r²SCAN": {"vectors_A": [[3.3694, 0.0, 0.0], [-1.6847, 2.918, 0.0], [0.0, 0.0, 14.5984]], "fractional_sites": [["Hf", 0.3333, 0.6667, 0.5818], ["Hf", 0.6667, 0.3333, 0.0818], ["Hf", 0.6667, 0.3333, 0.4182], ["Hf", 0.3333, 0.6667, 0.9182], ["Pb", 0.3333, 0.6667, 0.25], ["Pb", 0.6667, 0.3333, 0.75], ["C", 0.0, 0.0, 0.0], ["C", 0.0, 0.0, 0.5]]}, "by_method": {"r²SCAN": {"rho_lambda_1e-16_ohm_m2": {"along a": 9.97, "along c": 38.2, "mean": 13.2}, "ballistic_conductance_1e15_S_m2": {"(0001)": 0.266, "(10-10)": 0.665, "(11-20)": 0.669, "(10-11)": 0.659, "mean over all planes": 0.567}, "area_of_both_spins_per_A2": 23.1, "mean_speed_1e5_m_s": 7.7, "states_per_eV_and_atom": 0.369}, "PBEsol": {"rho_lambda_1e-16_ohm_m2": {"along a": 10.2, "along c": 34.6, "mean": 13.3}, "ballistic_conductance_1e15_S_m2": {"(0001)": 0.283, "(10-10)": 0.656, "(11-20)": 0.658, "(10-11)": 0.65, "mean over all planes": 0.564}, "area_of_both_spins_per_A2": 23.0, "mean_speed_1e5_m_s": 7.22, "states_per_eV_and_atom": 0.385}, "RPBE": {"rho_lambda_1e-16_ohm_m2": {"along a": 10.1, "along c": 45.2, "mean": 13.6}, "ballistic_conductance_1e15_S_m2": {"(0001)": 0.239, "(10-10)": 0.655, "(11-20)": 0.659, "(10-11)": 0.647, "mean over all planes": 0.552}, "area_of_both_spins_per_A2": 22.5, "mean_speed_1e5_m_s": 7.11, "states_per_eV_and_atom": 0.407}, "r²SCAN with spin–orbit coupling": {"rho_lambda_1e-16_ohm_m2": {"along a": 10.3, "along c": 59.2, "mean": 14.2}, "ballistic_conductance_1e15_S_m2": {"(0001)": 0.194, "(10-10)": 0.632, "(11-20)": 0.638, "(10-11)": 0.624, "mean over all planes": 0.527}, "area_of_both_spins_per_A2": 21.5, "mean_speed_1e5_m_s": 7.16, "states_per_eV_and_atom": 0.371}, "LAK": {"rho_lambda_1e-16_ohm_m2": {"along a": 9.78, "along c": 40.7, "mean": 13.1}, "ballistic_conductance_1e15_S_m2": {"(0001)": 0.259, "(10-10)": 0.675, "(11-20)": 0.681, "(10-11)": 0.668, "mean over all planes": 0.573}, "area_of_both_spins_per_A2": 23.3, "mean_speed_1e5_m_s": 7.99, "states_per_eV_and_atom": 0.364}, "TASK": {"rho_lambda_1e-16_ohm_m2": {"along a": 9.73, "along c": 42.4, "mean": 13.1}, "ballistic_conductance_1e15_S_m2": {"(0001)": 0.252, "(10-10)": 0.678, "(11-20)": 0.684, "(10-11)": 0.67, "mean over all planes": 0.573}, "area_of_both_spins_per_A2": 23.4, "mean_speed_1e5_m_s": 8.33, "states_per_eV_and_atom": 0.349}, "HSE06": {"rho_lambda_1e-16_ohm_m2": {"along a": 9.98, "along c": 38.7, "mean": 13.3}, "ballistic_conductance_1e15_S_m2": {"(0001)": 0.262, "(10-10)": 0.664, "(11-20)": 0.668, "(10-11)": 0.657, "mean over all planes": 0.566}, "area_of_both_spins_per_A2": 23.1, "mean_speed_1e5_m_s": 8.66, "states_per_eV_and_atom": 0.327}}, "mean_rho_lambda": {"range_across_methods_as_percent_of_their_mean": 8.6, "over_copper's_in_the_same_functional": {"r²SCAN": 2.01, "PBEsol": 2.04, "RPBE": 1.96, "r²SCAN with spin–orbit coupling": 2.16, "LAK": 1.99, "TASK": 1.99, "HSE06": 2.01}}, "sheets_in_r²SCAN_at_0_K_with_at_least_1_percent_of_the_area": [{"copies": 2, "form": "open", "percent_of_the_area": 60.0, "mean_speed_1e5_m_s": 7.82}, {"copies": 1, "form": "open", "percent_of_the_area": 23.0, "mean_speed_1e5_m_s": 7.58}, {"copies": 1, "form": "open", "percent_of_the_area": 12.0, "mean_speed_1e5_m_s": 6.85}, {"copies": 6, "form": "closed, around electrons", "percent_of_the_area": 4.4, "mean_speed_1e5_m_s": 8.33}], "percent_of_the_projected_states_within_0.1_eV_of_the_Fermi_level_in_r²SCAN": {"Hf s": 2, "Hf p": 1, "Hf d": 69, "Pb s": 3, "Pb p": 20, "Pb d": 1, "C p": 4}, "run_times": ["r²SCAN relaxation of the crystal, with a search for lower electronic states, in the DFT code (8 atoms): 55 s on 32 vCPUs (AMD EPYC).", "PBEsol relaxation of the crystal, with a search for lower electronic states, in the DFT code (8 atoms): 36 s on 32 vCPUs (AMD EPYC).", "RPBE relaxation of the crystal, with a search for lower electronic states, in the DFT code (8 atoms): 52 s on 32 vCPUs (AMD EPYC).", "r²SCAN Fermi surface, in the DFT code (8 atoms): 34 s on 16 vCPUs (Intel Xeon 6975P-C).", "PBEsol Fermi surface, in the DFT code (8 atoms): 36 s on 16 vCPUs (Intel Xeon).", "RPBE Fermi surface, in the DFT code (8 atoms): 13 s on 16 vCPUs (AMD EPYC).", "r²SCAN with spin–orbit coupling Fermi surface, in the DFT code (8 atoms): 76 s on 16 vCPUs (Intel Xeon).", "LAK Fermi surface, in the DFT code (8 atoms): 29 s on 16 vCPUs (Intel Xeon Platinum 8488C).", "TASK Fermi surface, in the DFT code (8 atoms): 26 s on 16 vCPUs (Intel Xeon).", "HSE06 Fermi surface, in the DFT code (8 atoms): 67 s on 16 vCPUs (Intel Xeon 6975P-C)."]}